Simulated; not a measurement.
{"property": "nucleation of a metal on a surface: a small cluster, flat against heaped", "metal": "Sn", "atoms": 3, "substrate": "Ru(0001), with a full layer of H in fcc hollows", "series": ["Sn clusters on Ru(0001), with a full layer of H in fcc hollows, by the number of atoms", "Clusters of 3 atoms on Ru(0001), with a full layer of H in fcc hollows, by the metal", "Clusters of 3 Sn atoms, by the substrate"], "slab": "The slab was cut from the bulk crystal, with 4 atomic layers. The lowest 2 are held at the bulk's places. Its cell has 80 atoms.", "method": "Plane-wave PAW DFT, with a dipole correction, a 3×3 k-mesh and 0.15 eV of Gaussian smearing, from which the energies are extrapolated to none. r²SCAN+rVV10 (cutoff 510 eV) chose the structures. RPBE (510 eV) and PBEsol (510 eV) relaxed those again wherever they give a value, with no wider search. All are on r²SCAN+rVV10's lattice. In the DFT code each final energy had a search for lower electronic states with collinear spins, which doesn't try every magnetic order. There is no spin–orbit, zero-point or thermal term, and no vibrations were calculated. The free atom is in each method's lowest state, which needn't be the real atom's.", "search": "The learned potentials PET-MAD-S v1.6.0 and PET-OMat-S v1.0.0 (with D3) and a third one relaxed 454 random, grown and altered starts, some of them as deep as the lone adatom, and any that split or came within 4.3 Å of its periodic image was dropped. r²SCAN+rVV10 at 450 eV on a 2×2 k-mesh shifted off Γ began to relax 24 of their low structures, and went on with 11, of which 7 had the full settings. A potential also chose some of the relaxations' steps, but every structure here ends on DFT's own forces (at most 0.06 eV/Å, or 0.08 in the other relaxed methods). The lone adatom was relaxed from a structure that another search had found.", "definitions": "A cluster is heaped if an atom sits on top of others, or stands over 1.2 Å above one and clearly further from the slab, so an upright one counts. Any other is called flat, and can be tilted, puckered or even three-dimensional. Either may be a saddle. One under which a bond of the slab has parted counts apart, as reacted. Reactions, alloying and defects weren't searched for. But for their difference, the energies are of the lower of flat and heaped, and a positive binding is a gain.", "known_errors": "This method missed our own marks against measurements. In r²SCAN+rVV10, dimers' binding on metals had a median error of 47% (0.09 eV; always guessing the measured median gives 34%), too strong in 6 of 14, with the right sign in 10 of 11 changes over 0.1 eV. Lone atoms' binding, nearly all on metals, had a median error of 26% (0.53 eV; always guessing the measured median gives 15%), too strong in 21 of 26, with the right sign in 48 of 62 changes over 0.1 eV. Whether the flat cluster of six is the lower gave the observed wetting in 50 of 59 pairs, and wrongly said 'wets' in 9 and 'does not wet' in 0, while guessing that metals alone are wetted gets 50. No nitride, silica or passivated face was among these. A search of twice the effort from another seed, on 25 random pairs of this sort, ended over 0.1 eV lower for 8 of 129 structures and as much higher for 1 (by at most 1.2 eV, or 11% of that one's binding against free atoms). It found 6 forms that the first hadn't, and missed 3. With a denser mesh (and a metal one layer thicker) or a wider sheet, the binding per atom of 12 clusters of four against free atoms moved by at most 0.09 eV (2%). Heaped less flat moved by at most 0.11 eV (10% of its mean size), but for one case whose new search missed the lowest heap, by 2.0 eV.", "doubts": ["Some of these results are doubtful; see the notes after them."], "energies_eV": {"heaped less flat, for the whole cluster (positive if flat is lower)": {"r²SCAN+rVV10": 1.73}, "binding per atom, against lone adatoms": {"r²SCAN+rVV10": 0.04, "RPBE": 0.0, "PBEsol": 0.07}, "binding of the last atom, against a lone adatom": {"r²SCAN+rVV10": 0.02, "RPBE": -0.03, "PBEsol": 0.08}, "binding per atom, against free atoms": {"r²SCAN+rVV10": 3.63, "RPBE": 2.79, "PBEsol": 3.85}}, "agreement_on_the_sign": {"binding per atom, against lone adatoms": "too close to tell, as a value is within 0.04 eV of zero"}, "changes_of_form": ["In RPBE the heaped cluster reacted with the surface.", "In PBEsol the heaped cluster reacted with the surface."], "reacted_over_the_lowest_intact_in_r²SCAN+rVV10_eV": 0.16, "structures_in_r²SCAN+rVV10": {"surface_cell_ang": [[10.79, 0.0], [-5.39, 9.34]], "flat": {"shape": "planar", "raised_atoms": 0, "distances_between_neighbours_ang": [3.16, 3.16, 3.16], "each_atom's_nearest_in_the_slab_ang": ["Ru 2.70, Ru 2.71, H 2.81, H 2.81, Ru 2.87, H 3.02", "Ru 2.70, Ru 2.71, H 2.81, H 2.81, Ru 2.87, H 3.02", "Ru 2.71, Ru 2.71, H 2.82, H 2.82, Ru 2.86, H 3.02"], "heights_over_the_clean_slab's_highest_atom_but_H_ang": [2.37, 2.37, 2.37], "largest_move_of_a_slab_atom_but_H_ang": 0.16, "bader_charge_e": 1.18, "atoms'_Hirshfeld_moments_muB": [0.0, 0.0, 0.0], "moment_of_the_cell_muB": 0.0, "work_function_eV": 4.69, "binding_within_the_cluster_lifted_off_and_frozen_eV": 5.03, "binding_of_that_frozen_cluster_to_the_slab_eV": 5.85, "distance_to_its_periodic_image_ang": 7.6, "atoms_from_its_middle_ang": ["Sn -1.58 -0.91 0.00", "Sn 0.00 1.83 0.00", "Sn 1.58 -0.91 0.00"], "nearest_slab_atoms_ang": ["Ru -2.74 0.01 -2.26", "Ru -1.38 2.36 -2.26", "Ru 2.74 0.01 -2.26", "Ru 1.36 -2.38 -2.26", "Ru 1.38 2.36 -2.27", "Ru -1.36 -2.38 -2.27", "H -1.39 3.89 -1.30", "H -4.07 -0.74 -1.30", "H 1.40 3.89 -1.30", "H -2.67 -3.16 -1.30", "H 2.67 -3.16 -1.30", "H 4.07 -0.74 -1.30", "Ru 0.00 0.00 -2.21", "H -2.72 1.57 -1.27", "H 2.73 1.57 -1.27", "H 0.00 -3.15 -1.27", "H 1.34 -0.77 -3.24", "H -1.34 -0.77 -3.24", "H 0.00 1.54 -3.24"]}, "heaped": {"shape": "planar", "raised_atoms": 1, "distances_between_neighbours_ang": [2.87, 2.87, 3.32], "each_atom's_nearest_in_the_slab_ang": ["H 2.21, H 2.31, H 2.51, Ru 2.68, Ru 2.71, Ru 2.96", "H 3.82", "H 2.21, H 2.31, H 2.51, Ru 2.68, Ru 2.71, Ru 2.96"], "heights_over_the_clean_slab's_highest_atom_but_H_ang": [2.34, 4.68, 2.34], "largest_move_of_a_slab_atom_but_H_ang": 0.12, "bader_charge_e": 0.96, "atoms'_Hirshfeld_moments_muB": [0.1, 0.6, 0.1], "moment_of_the_cell_muB": 0.7, "work_function_eV": 4.32, "binding_within_the_cluster_lifted_off_and_frozen_eV": 5.36, "binding_of_that_frozen_cluster_to_the_slab_eV": 3.8, "distance_to_its_periodic_image_ang": 7.5, "atoms_from_its_middle_ang": ["Sn 1.66 0.04 -0.78", "Sn 0.00 -0.09 1.56", "Sn -1.66 0.05 -0.78"], "nearest_slab_atoms_ang": ["H 1.33 -1.66 -2.15", "H -1.33 -1.66 -2.15", "H 2.73 1.74 -1.93", "H -2.73 1.74 -1.93", "H 0.00 1.57 -1.88", "Ru -2.71 -0.76 -3.11", "Ru 2.71 -0.76 -3.11", "Ru -1.36 1.57 -3.00", "Ru 1.36 1.57 -3.00", "Ru 0.00 -0.75 -3.10", "H -4.04 -1.54 -2.09", "H 4.04 -1.54 -2.09"]}, "reacted": {"shape": "planar", "distances_between_neighbours_ang": [3.15, 3.16, 3.47], "each_atom's_nearest_in_the_slab_ang": ["H 2.33, Ru 2.67, Ru 2.77, Ru 2.99", "H 2.31, Ru 2.67, Ru 2.78, Ru 2.94", "Ru 2.71, Ru 2.71, H 2.82, H 2.82, Ru 2.86, H 3.03"], "heights_over_the_clean_slab's_highest_atom_but_H_ang": [2.4, 2.38, 2.36], "slab_bonds_parted": {"H–Ru": 1}, "largest_move_of_a_slab_atom_but_H_ang": 0.14, "bader_charge_e": 1.28, "atoms'_Hirshfeld_moments_muB": [0.0, 0.0, 0.0], "moment_of_the_cell_muB": 0.0, "work_function_eV": 4.6, "distance_to_its_periodic_image_ang": 7.3, "atoms_from_its_middle_ang": ["Sn -0.11 1.94 0.02", "Sn 1.63 -1.06 0.00", "Sn -1.52 -0.88 -0.02"], "nearest_slab_atoms_ang": ["H 1.37 0.78 -1.36", "Ru -1.34 2.41 -2.30", "Ru 1.41 -2.31 -2.35", "H 2.70 -3.12 -1.36", "H -1.36 3.93 -1.32", "Ru -1.31 -2.33 -2.30", "Ru -2.70 0.04 -2.28", "Ru 1.42 2.41 -2.25", "Ru 2.77 0.01 -2.30", "H -2.63 -3.12 -1.33", "H -4.03 -0.70 -1.31", "H 4.11 -0.71 -1.32", "H 1.43 3.94 -1.30", "Ru 0.05 0.00 -2.24", "H 0.05 -3.11 -1.34", "H -2.68 1.61 -1.31", "H 2.88 1.71 -1.31", "H -1.32 -0.74 -3.29", "H 0.06 1.58 -3.25"]}}, "lone_adatom": {"binding_against_the_free_atom_eV": {"r²SCAN+rVV10": 3.59, "RPBE": 2.79, "PBEsol": 3.78}, "in_r²SCAN+rVV10": {"each_atom's_nearest_in_the_slab_ang": ["Ru 2.72, Ru 2.72, Ru 2.72, H 2.94, H 2.94, H 2.94"], "heights_over_the_clean_slab's_highest_atom_but_H_ang": [2.28], "largest_move_of_a_slab_atom_but_H_ang": 0.08, "bader_charge_e": 0.54, "atoms'_Hirshfeld_moments_muB": [0.0], "moment_of_the_cell_muB": 0.0, "work_function_eV": 4.82}}, "free_atom's_unpaired_electrons": {"r²SCAN+rVV10": 2.0, "RPBE": 2.0, "PBEsol": 2.0}, "clean_slab_in_r²SCAN+rVV10": {"work_function_eV": 5.06}, "other_runs": "Those of the lone adatom, the clean slab and the other references are in this pair's record of two atoms, and each smaller cluster's in its own.", "notes_on_the_results": {"doubts": ["The lone adatom has pushed an H beneath the metal's top layer. So a binding against lone adatoms counts that gain for every one of them, and doesn't say how atoms bind when they meet on the intact surface.", "The program questioned the state or energy of the free atom in PBEsol (fractionally_occupied_shell)."]}, "run_times": ["relaxations with a learned potential, and not DFT, 4 runs (83 atoms): 1 to 12 s each on one shared H100.", "search for a cluster's structures on the learned potential PET-MAD-S v1.6.0 (83 atoms): 274 s on 8 vCPUs (Intel Xeon).", "search for a cluster's structures on the learned potential PET-OMat-S v1.0.0 (83 atoms): 248 s on 8 vCPUs (Intel Xeon).", "r²SCAN+rVV10 points of a first look at a cluster, in the DFT code, 6 runs (83 atoms): 75 to 175 s each on 8 vCPUs (AMD EPYC, AMD EPYC 9755, Intel Xeon).", "r²SCAN+rVV10 points of a first look at a cluster (first steps chosen on PET-MAD-S v1.6.0, corrected to them), in the DFT code, 6 runs (83 atoms): 96 to 171 s each on 8 vCPUs (AMD EPYC, AMD EPYC 9755, Intel Xeon).", "r²SCAN+rVV10 points of a first look at a cluster (first steps chosen on PET-OMat-S v1.0.0, corrected to them), in the DFT code, 4 runs (83 atoms): 91 to 145 s each on 8 vCPUs (AMD EPYC, AMD EPYC 9755).", "r²SCAN+rVV10 points that relax a cluster (first steps chosen on PET-MAD-S v1.6.0, corrected to them), in the DFT code, 5 runs (83 atoms): 61 to 1,191 s each on 8 vCPUs (AMD EPYC, Intel Xeon).", "r²SCAN+rVV10 points that relax a cluster, with the search for lower states, in the DFT code, 3 runs (83 atoms): 1,317 to 1,888 s each on 16 vCPUs (Intel Xeon).", "r²SCAN+rVV10 points that relax a cluster, with the search for lower states (first steps chosen on PET-MAD-S v1.6.0, corrected to them), in the DFT code (83 atoms): 2,113 s on 16 vCPUs (Intel Xeon).", "search for a cluster's structures at the lone adatom's depth, on the learned potential PET-MAD-S v1.6.0 (83 atoms): 94 s on 16 vCPUs (AMD EPYC).", "search for a cluster's structures at the lone adatom's depth, on the learned potential PET-OMat-S v1.0.0 (83 atoms): 69 s on 16 vCPUs (Intel Xeon).", "r²SCAN+rVV10 points of a first look at a cluster (first steps chosen on PET-MAD-S v1.6.0, corrected to them), in the DFT code, 4 runs (83 atoms): 18 to 25 s each on one H100.", "r²SCAN+rVV10 points of a first look at a cluster (first steps chosen on PET-OMat-S v1.0.0, corrected to them), in the DFT code, 4 runs (83 atoms): 16 to 31 s each on one H100.", "r²SCAN+rVV10 points that relax a cluster (first steps chosen on PET-MAD-S v1.6.0, corrected to them), in the DFT code (83 atoms): 15 s on one H100.", "r²SCAN+rVV10 points that relax a cluster, with the search for lower states (first steps chosen on PET-MAD-S v1.6.0, corrected to them), in the DFT code, 3 runs (83 atoms): 49 to 77 s each on one H100.", "RPBE points that relax a cluster, with the search for lower states (first steps chosen on PET-MAD-S v1.6.0, corrected to them), in the DFT code (83 atoms): 45 s on one H100.", "PBEsol points that relax a cluster, with the search for lower states (first steps chosen on PET-MAD-S v1.6.0, corrected to them), in the DFT code (83 atoms): 36 s on one H100.", "r²SCAN+rVV10 single points of a cluster lifted off its slab, with the search for lower states, in the DFT code (3 atoms): 12 s on one H100.", "RPBE points that relax a cluster, with the search for lower states (first steps chosen on PET-MAD-S v1.6.0, corrected to them), in the DFT code (83 atoms): 590 s on 16 vCPUs (Intel Xeon).", "PBEsol points that relax a cluster, with the search for lower states (first steps chosen on PET-MAD-S v1.6.0, corrected to them), in the DFT code (83 atoms): 773 s on 16 vCPUs (AMD EPYC).", "r²SCAN+rVV10 single points of a cluster lifted off its slab, with the search for lower states, in the DFT code (3 atoms): 57 s on 8 vCPUs (AMD EPYC 9755)."]}